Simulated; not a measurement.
{"series": "A free film of monoclinic (P2₁/c) HfO2 with (011) faces, 8 layers of cations thick, at its crystal's own lattice, with n × (HCl taken up) on each face of the cell", "what_changes": "the number n", "about": "These values are gathered from the members' own records, and the series may have further members that aren't given here. A pair of members is compared in the methods that have both. The methods disagree on it if two put it in opposite orders, each by more than any stated margin, and it's otherwise too close to tell if one is within that margin. Signs are counted likewise. A percentage is null where the mean size is within the margin. Agreement between methods doesn't show that they're right.", "quantities": [{"quantity": "the mean surface energy of its two faces, against free HCl at 0 K, in J/m²", "methods_and_checks": ["Single points, in VASP unless another code is named, on r²SCAN+rVV10 structures that the learned potential PET-MAD searched, at 0 K with static nuclei. One-shot HSE06 is HSE06's energy and levels on r²SCAN+rVV10's orbitals, without self-consistency. It hasn't been checked against measurements. A search with twice the effort, from another seed, found a lower form, by over 0.02 J/m², in 3 of 34 films with an ending or moved ions that keep their phase. The largest gain was 0.09 J/m², or 8% of their mean surface energy. The records give the forms so found, but a film with no such start may have missed as much."], "members": [{"member": "n = 1", "r²SCAN+rVV10": 0.701, "r²SCAN": 0.531, "PBEsol": 0.502, "LDA": 0.587, "one-shot HSE06": 0.436}, {"member": "n = 3", "note": "Some of its molecules are on no cation, and its levels depend on how those are turned, so they aren't compared.", "r²SCAN+rVV10": -0.22, "r²SCAN": -0.232, "PBEsol": -0.252, "LDA": -0.463, "one-shot HSE06": -0.194}], "agreement": {"margin": 0.02, "all methods": {"on_each_member's_sign": {"agree": 2, "disagree": 0}, "on_each_pair's_order": {"agree": 1, "disagree": 0}}, "r²SCAN against r²SCAN+rVV10": {"on_each_member's_sign": {"agree": 2, "disagree": 0}, "on_each_pair's_order": {"agree": 1, "disagree": 0}, "mean_difference": -0.091, "mean_absolute_difference_as_percent_of_the_mean_size": 19.8, "mean_absolute_difference_in_changes_between_members_as_percent_of_their_mean_size": 17.2}, "PBEsol against r²SCAN+rVV10": {"on_each_member's_sign": {"agree": 2, "disagree": 0}, "on_each_pair's_order": {"agree": 1, "disagree": 0}, "mean_difference": -0.115, "mean_absolute_difference_as_percent_of_the_mean_size": 25.1, "mean_absolute_difference_in_changes_between_members_as_percent_of_their_mean_size": 18.1}, "LDA against r²SCAN+rVV10": {"on_each_member's_sign": {"agree": 2, "disagree": 0}, "on_each_pair's_order": {"agree": 1, "disagree": 0}, "mean_difference": -0.178, "mean_absolute_difference_as_percent_of_the_mean_size": 38.8, "mean_absolute_difference_in_changes_between_members_as_percent_of_their_mean_size": 14.0}, "one-shot HSE06 against r²SCAN+rVV10": {"on_each_member's_sign": {"agree": 2, "disagree": 0}, "on_each_pair's_order": {"agree": 1, "disagree": 0}, "mean_difference": -0.119, "mean_absolute_difference_as_percent_of_the_mean_size": 31.6, "mean_absolute_difference_in_changes_between_members_as_percent_of_their_mean_size": 31.6}}}, {"quantity": "the film's energy over the compound's usual crystal, against free HCl at 0 K, in meV per cation", "methods_and_checks": ["Single points, in VASP unless another code is named, on r²SCAN+rVV10 structures that the learned potential PET-MAD searched, at 0 K with static nuclei. One-shot HSE06 is HSE06's energy and levels on r²SCAN+rVV10's orbitals, without self-consistency. It hasn't been checked against measurements. A search with twice the effort, from another seed, found a lower form, by over 0.02 J/m², in 3 of 34 films with an ending or moved ions that keep their phase. The largest gain was 0.09 J/m², or 8% of their mean surface energy. The records give the forms so found, but a film with no such start may have missed as much."], "members": [{"member": "n = 1", "r²SCAN+rVV10": 203.8, "r²SCAN": 154.3, "PBEsol": 146.1, "LDA": 170.6, "one-shot HSE06": 126.8}, {"member": "n = 3", "note": "Some of its molecules are on no cation, and its levels depend on how those are turned, so they aren't compared.", "r²SCAN+rVV10": -63.9, "r²SCAN": -67.5, "PBEsol": -73.4, "LDA": -134.6, "one-shot HSE06": -56.4}], "agreement": {"margin": 3.0, "all methods": {"on_each_member's_sign": {"agree": 2, "disagree": 0}, "on_each_pair's_order": {"agree": 1, "disagree": 0}}, "r²SCAN against r²SCAN+rVV10": {"on_each_member's_sign": {"agree": 2, "disagree": 0}, "on_each_pair's_order": {"agree": 1, "disagree": 0}, "mean_difference": -26.6, "mean_absolute_difference_as_percent_of_the_mean_size": 19.8, "mean_absolute_difference_in_changes_between_members_as_percent_of_their_mean_size": 17.1}, "PBEsol against r²SCAN+rVV10": {"on_each_member's_sign": {"agree": 2, "disagree": 0}, "on_each_pair's_order": {"agree": 1, "disagree": 0}, "mean_difference": -33.6, "mean_absolute_difference_as_percent_of_the_mean_size": 25.1, "mean_absolute_difference_in_changes_between_members_as_percent_of_their_mean_size": 18.0}, "LDA against r²SCAN+rVV10": {"on_each_member's_sign": {"agree": 2, "disagree": 0}, "on_each_pair's_order": {"agree": 1, "disagree": 0}, "mean_difference": -52.0, "mean_absolute_difference_as_percent_of_the_mean_size": 38.8, "mean_absolute_difference_in_changes_between_members_as_percent_of_their_mean_size": 14.0}, "one-shot HSE06 against r²SCAN+rVV10": {"on_each_member's_sign": {"agree": 2, "disagree": 0}, "on_each_pair's_order": {"agree": 1, "disagree": 0}, "mean_difference": -34.8, "mean_absolute_difference_as_percent_of_the_mean_size": 31.6, "mean_absolute_difference_in_changes_between_members_as_percent_of_their_mean_size": 31.6}}}, {"quantity": "the energy of the change from the bare film, against free HCl at 0 K, in eV for each (HCl taken up)", "methods_and_checks": ["Single points, in VASP unless another code is named, on r²SCAN+rVV10 structures that the learned potential PET-MAD searched, at 0 K with static nuclei. One-shot HSE06 is HSE06's energy and levels on r²SCAN+rVV10's orbitals, without self-consistency. It hasn't been checked against measurements. A search with twice the effort, from another seed, found a lower form, by over 0.02 J/m², in 3 of 34 films with an ending or moved ions that keep their phase. The largest gain was 0.09 J/m², or 8% of their mean surface energy. The records give the forms so found, but a film with no such start may have missed as much."], "members": [{"member": "n = 1", "r²SCAN+rVV10": -2.985, "r²SCAN": -2.841, "PBEsol": -2.633, "LDA": -2.898, "one-shot HSE06": -2.741}, {"member": "n = 3", "note": "Some of its molecules are on no cation, and its levels depend on how those are turned, so they aren't compared.", "r²SCAN+rVV10": -1.709, "r²SCAN": -1.538, "PBEsol": -1.463, "LDA": -1.78, "one-shot HSE06": -1.402}], "agreement": {"margin": 0.03, "all methods": {"on_each_member's_sign": {"agree": 2, "disagree": 0}, "on_each_pair's_order": {"agree": 1, "disagree": 0}}, "r²SCAN against r²SCAN+rVV10": {"on_each_member's_sign": {"agree": 2, "disagree": 0}, "on_each_pair's_order": {"agree": 1, "disagree": 0}, "mean_difference": 0.157, "mean_absolute_difference_as_percent_of_the_mean_size": 6.7, "mean_absolute_difference_in_changes_between_members_as_percent_of_their_mean_size": 2.1}, "PBEsol against r²SCAN+rVV10": {"on_each_member's_sign": {"agree": 2, "disagree": 0}, "on_each_pair's_order": {"agree": 1, "disagree": 0}, "mean_difference": 0.299, "mean_absolute_difference_as_percent_of_the_mean_size": 12.7, "mean_absolute_difference_in_changes_between_members_as_percent_of_their_mean_size": 8.3}, "LDA against r²SCAN+rVV10": {"on_each_member's_sign": {"agree": 2, "disagree": 0}, "on_each_pair's_order": {"agree": 1, "disagree": 0}, "mean_difference": 0.008, "mean_absolute_difference_as_percent_of_the_mean_size": 3.4, "mean_absolute_difference_in_changes_between_members_as_percent_of_their_mean_size": 12.4}, "one-shot HSE06 against r²SCAN+rVV10": {"on_each_member's_sign": {"agree": 2, "disagree": 0}, "on_each_pair's_order": {"agree": 1, "disagree": 0}, "mean_difference": 0.275, "mean_absolute_difference_as_percent_of_the_mean_size": 11.7, "mean_absolute_difference_in_changes_between_members_as_percent_of_their_mean_size": 4.9}}}, {"quantity": "the mean surface stress, in N/m", "methods_and_checks": ["Single points, in VASP unless another code is named, on r²SCAN+rVV10 structures that the learned potential PET-MAD searched, at 0 K with static nuclei. One-shot HSE06 is HSE06's energy and levels on r²SCAN+rVV10's orbitals, without self-consistency. It hasn't been checked against measurements. A search with twice the effort, from another seed, found a lower form, by over 0.02 J/m², in 3 of 34 films with an ending or moved ions that keep their phase. The largest gain was 0.09 J/m², or 8% of their mean surface energy. The records give the forms so found, but a film with no such start may have missed as much."], "members": [{"member": "n = 1", "r²SCAN+rVV10": 0.1}, {"member": "n = 3", "note": "Some of its molecules are on no cation, and its levels depend on how those are turned, so they aren't compared.", "r²SCAN+rVV10": -1.13}]}]}